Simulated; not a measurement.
{"formula": "Ti6Ir5Cu", "space_group": "Immm", "property": "orbital make-up of the electronic states", "method": {"name": "r²SCAN, with Löwdin's projections of the states", "program": "our DFT code", "known_error": "In our tests on 61 crystals, our DFT code and VASP agreed within 0.05 eV on a centre and 1 point on a share nine times in ten, but another choice of orbitals often changes a share by 10 to 60% of itself, and typically moves a centre by 0.1 eV, or by 0.3 for an early metal's d and 0.7 for a metal's p."}, "notes": ["Our DFT code projects the states on free atoms' orbitals, made orthogonal by Löwdin's method, and our own script averages over energy, so counts and shares are approximate.", "A shell's centre is the mean energy of the middle 80% of its filled states, over all its element's atoms, and its marks are the means around their 10% and 90% points. Its count includes its share of the bonds, so a formally empty shell has one too.", "Energies are from the Fermi level, and states are counted down to −12 eV, or −17 for Ti 3d. A shell may have gaps between its marks, so its centre is a mean and needn't be a level. Weight in a distant band can pull a mark far out, and the centre too.", "Densities of states are of both spins, and are converged to about 5%, except beside narrow peaks and in dips. Those at the Fermi level are averaged over about 0.1 eV, so beside a steep edge they take in its tail.", "The rest of the states lies in shells that aren't named, such as most elements' outer s, or in no orbital, as between the atoms. Most metals' empty p shells aren't projected on, so their neighbours' counts and shares take in part of that weight.", "These states are calculated without spin–orbit coupling, which would split Ir 5d."], "structure": {"cell": {"a": 4.177, "b": 6.764, "c": 12.531}, "sites": [["Ti", "4g", 0, 0.2534, 0], ["Ti", "8l", 0, 0.2487, 0.3341], ["Ir", "2b", 0, 0.5, 0.5], ["Ir", "4i", 0, 0, 0.1678], ["Ir", "4j", 0.5, 0, 0.3357], ["Cu", "2c", 0.5, 0.5, 0]], "relaxed_in": "r²SCAN", "starting_structure": "a guess, made by putting other elements into a known structure and scaling its cell"}, "values": {"filled_shells": {"Ti 3d": {"electrons_per_atom": 2.8, "centre_eV": -2.8, "lower_mark_eV": -5.4, "upper_mark_eV": -0.3}, "Ir 5d": {"electrons_per_atom": 8.0, "centre_eV": -3.79, "lower_mark_eV": -5.4, "upper_mark_eV": -2.0}, "Cu 3d": {"electrons_per_atom": 9.7, "centre_eV": -3.53, "lower_mark_eV": -4.5, "upper_mark_eV": -2.3}}, "states_at_the_fermi_level_per_eV_per_atom": 0.89, "mean_states_per_eV_per_atom_in_ranges_from_the_fermi_level": {"−1.5 to 0 eV": 0.52, "−0.3 to 0 eV": 0.67, "0 to 0.3 eV": 0.95, "0 to 1.5 eV": 1.36}, "shares_at_the_fermi_level_percent": {"Ti 3d": 70, "Ir 5d": 18, "Cu 3d": 1, "the rest": 11}, "states_at_the_fermi_level_per_eV_per_atom_of_its_element": {"Ti 3d": 1.24, "Ir 5d": 0.39, "Cu 3d": 0.14}}, "ground_state": {"method": "r²SCAN", "program": "our DFT code", "energy_above_hull_meV_per_atom": 28, "magnetic_order": "none"}, "notes_on_the_results": {"notes": ["Within 1.5 eV of the Fermi level the density of states, per eV and atom and averaged over about 0.1 eV, is highest (1.89) at +1.45 eV. Within 1.5 eV of the Fermi level it is lowest (0.33) at −1.25 eV."]}, "run_times": {"this_property": ["Our DFT code, r²SCAN single point with density of states (12 atoms, 9×9×9 k-mesh, 17×17×17 k-mesh for the density of states): 2.6 min on 16 vCPUs (Intel Xeon)."]}}